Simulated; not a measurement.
{"formula": "Ca4Ir7As6", "space_group": "Im-3m", "property": "plasma frequency and Fermi velocity", "method": {"name": "r²SCAN", "program": "The DFT code and BoltzTraP2 26.3.1", "known_error": "In our tests on 28 metals, its plasma frequencies missed the measured ones by 13% in the median and were mostly too high, most of all in the magnets Fe and FeSn, at 1.7 and 2.6 times the measured."}, "notes": ["BoltzTraP2 interpolated the bands from 455 irreducible k-points. The sums over the Fermi surface are at 300 K, without spin–orbit coupling. The plasma frequency is Drude's, unscreened. All electrons are taken to have one mean free path λ, which isn't calculated. Correlations that make electrons heavier are left out."], "values": {"plasma_frequency_eV": 2.07, "rms_fermi_velocity_1e5_m_per_s": 2.57, "resistivity_times_mean_free_path_1e-16_ohm_m2": 33.0}, "structure": {"cell": {"a": 8.341}, "sites": [["Ca", "8c", 0.25, 0.25, 0.25], ["Ir", "2a", 0, 0, 0], ["Ir", "12d", 0.25, 0, 0.5], ["As", "12e", 0.3213, 0, 0]], "relaxed_in": "r²SCAN", "starting_structure": "a guess, made by putting other elements into another crystal's structure, and relaxing or resizing it with learned potentials"}, "ground_state": {"method": "r²SCAN", "program": "dft", "energy_above_hull_meV_per_atom": 8, "magnetic_order": "none"}, "notes_on_the_results": {"notes": ["On their own k-mesh, these sums have 0.42 states per eV and atom at the Fermi level."]}, "run_times": {"this_property": ["r²SCAN single point with band energies (17 atoms, 6×6×6 k-mesh, bands at 20 k-points): 17 s on 4 vCPUs (AMD EPYC).", "r²SCAN single point with band energies, 8 runs (17 atoms, 6×6×6 k-mesh): from 9 s (bands at 35 k-points) to 57 s (bands at 320 k-points) on 16 vCPUs (AMD EPYC), summing to 4.7 min.", "BoltzTraP2, band interpolation and Boltzmann transport, 5 runs (17 atoms, 6 bands): from 3 s (20 irreducible k-points) to 5 s (455 irreducible k-points) on 4 vCPUs (Intel Xeon), summing to 17 s.", "Together these used 78 vCPU-minutes."]}}